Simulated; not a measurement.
{"film": "amorphous InGaZnO₄ (cooled at 3 K/ps)", "defect": "one F in place of an O", "method": "Plane-wave PAW DFT in our DFT code, at the one k-point (¼, ¼, ¼) and at the film's own fixed lattice. r²SCAN found the structures, with the middle of a smooth cutoff at 330 eV in the searches and then at 540 eV. HSE06, DD-PBE0 and HISS are single points at those structures, at 510 eV. DD-PBE0 has 1/ε∞ = 0.275 of exact exchange, by the film's calculated ε∞, and HISS is a double range-separated hybrid. An even number of electrons was relaxed without spin, and then tested for a lower magnetic state in r²SCAN, but not in the hybrids. \"HSE06, relaxed\" is no single point, but has each structure converged again in HSE06. At each charge DFT relaxed starting structures about the site. Where a first round of those gave a form of the wanted sort, with an even number of electrons, a learned potential proposed more. The lowest form of that sort was taken, which needn't be the lowest in the cell. Where hops were searched, it then settled, step by step, into any lower minimum that it reaches with its charge kept, either over less than 0.2 eV or, if that minimum is no hop away, by a way no higher than its lowest hop. The film wasn't annealed about it. At +1 it's the ion F⁻ at the chosen O's site, or within 2.5 Å of it. At −1, r²SCAN searched for a form that traps two further electrons on metals, of which one lies within 4.2 Å of that site or of the ion. Where there is none, or the level (+1/−1) lies over the conduction edge, it's a shallow donor as far as this search shows, and any such trap is at most metastable. Its starts had the ion at or beside its site, so that form and level are for an ion that has had no time to diffuse away. Parting into a neutral vacancy and a distant ion is often lower, and is estimated apart, where both were calculated. That adds the vacancy's formation energy to that of the added ion that is its cell's lowest in r²SCAN, with no interaction or barrier. Charge 0 wasn't searched, since all three traps of one electron that we tested gave it to the band in a larger cell. A hop moves the defect by over 1.5 Å, or changes which anions are bonded to each other. It keeps its charge all the way, and in r²SCAN has a barrier back of at least 0.15 eV. Ways on which the charge leaves for a band weren't aimed at, and don't count. A move of under 2.5 Å counts only if the ion both loses a metal and gains one. Changing places with an O was hardly searched. A hop may only cross the void that it's in, and leaving that can take several times as much, so the lowest doesn't show how mobile it is. Its hops were aimed at places between the film's atoms. Most leave its own site vacant, though an O may move in. Those by way of a second vacancy, which may be far lower, weren't searched. A hop's barrier is r²SCAN's highest saddle over the start, with no zero-point energy or correction for images. Where it has several, those within 0.1 eV of that one were tested too, and some lower ones, as where its prefactor is large. Its rate adds the waiting time over any of them that lengthens the wait by a quarter or more in some method. An untested one may still be the slowest. A rate is along that one way, and counts no time in any minimum but the start. A hop's end may fall further. A single hop may be undone, so these aren't the activation energies of diffusion. Rates are from harmonic transition-state theory with quantum modes and no thermal expansion, times Skodje and Truhlar's tunnelling factor for a parabolic barrier. A prefactor is one saddle's rate divided by exp(−barrier/kT), so it includes the zero-point energy, which the barrier leaves out. Every method's rate has r²SCAN's prefactor, in which any other mode within 15 cm⁻¹ of zero counts as 15. A hop is a site's lowest of its sort in r²SCAN, even where the defect would sooner ionise. A site has no value where none of that sort was converged, and may have none where its search suggests a lower one, so those that have one needn't be typical. Nor has it one in a method in which the hop is shallow, with a filled level at its start or a counted saddle over the conduction edge or within 0.3 eV of it. Of a site's hops that end with the same sort of bonds among anions, only the lowest counts, and none does where a lower way was left unjoined. Two sites that lead to one form and hop count once. Each quantity is over the sites that have it in all the methods shown, if there are at least four, and a method that lacks over a fifth of its sites isn't shown. Any groups are by the metals about the defect's anion at the start.", "film's_making": "The film is modelled by 8 cubic, periodic and stoichiometric cells of 168 atoms, with no surface and no hydrogen of their own. A learned potential cooled each from a melt, at 3 K/ps from 1,900 to 700 K, at no pressure. r²SCAN relaxed the cells to zero pressure, though a cube keeps a shear stress of about 1 GPa, and aged them: it put a vacancy (neutral, and +2) or a proton at each O, or a hydride beside each metal atom, relaxed, undid that and relaxed again, and kept any form that was over 0.04 eV lower with no O–O or metal–metal bond. A wider search can still find lower ones. A sputtered or ALD film isn't made so, and its structure may differ.", "known_errors": {"hops": "At 14 sites of seven such defects in two compositions, r²SCAN's search was repeated with about twice the starts and paths. Two, of F and Cl in an O's place, found lower starts and hadn't ended. Of the others' 14 lowest barriers, eight stayed within 0.05 eV, and six fell, by 3 to 23%, so a lower hop is often missed. Converged again in cells four times as large, in r²SCAN at the lower cutoff, 13 barriers moved by 0.06 eV (root mean square; 4% of their mean), and one of them by about 20%. Another, which moves 26 atoms, didn't converge there. At the same structures, 94 r²SCAN barriers, none of them O₂'s, differed in VASP by 0.05 eV (root mean square; 4% of their mean), and the oxide ion's by 9%. Against the RPA at the same structures, 131 barriers of F, Cl, N₂ and the oxide ion differed by 8% in r²SCAN, 4% in HSE06, 5% in DD-PBE0 and 14% in HISS (root mean squares, over their mean of 1.3 eV). These defects' prefactors weren't tested, and nor was the harmonic approximation."}, "lab_check": {"hops": "We know of no measured barrier or rate that is surely this defect's, so these values are unchecked."}, "density_g/cm³": 5.88, "sites": "16 in 8 cells, each an O that was chosen at random, apart from its cell's others", "sites_at_which_a_hop_was_found,_by_charge": {"+1": 16}, "the barrier of the lowest hop found at charge +1 (F moves to another place), in eV": {"sites": 14, "mean": {"r²SCAN": 1.61, "HSE06": 1.63, "DD-PBE0": 1.65, "HISS": 1.72, "HSE06, relaxed": 1.63}, "standard_deviation": {"r²SCAN": 0.71, "HSE06": 0.71, "DD-PBE0": 0.71, "HISS": 0.77, "HSE06, relaxed": 0.7}, "least": {"r²SCAN": 0.56, "HSE06": 0.57, "DD-PBE0": 0.57, "HISS": 0.58, "HSE06, relaxed": 0.57}, "most": {"r²SCAN": 2.67, "HSE06": 2.7, "DD-PBE0": 2.72, "HISS": 2.91, "HSE06, relaxed": 2.68}}, "log10 of the rate per second of the lowest hop found at charge +1 (F moves to another place), at 100 °C": {"sites": 14, "mean": {"r²SCAN": -8.3, "HSE06": -8.6, "DD-PBE0": -8.7, "HISS": -9.7, "HSE06, relaxed": -8.5}, "standard_deviation": {"r²SCAN": 9.6, "HSE06": 9.5, "DD-PBE0": 9.6, "HISS": 10.2, "HSE06, relaxed": 9.5}}, "log10 of the rate per second of the lowest hop found at charge +1 (F moves to another place), at 250 °C": {"sites": 14, "mean": {"r²SCAN": -2.1, "HSE06": -2.3, "DD-PBE0": -2.4, "HISS": -3.1, "HSE06, relaxed": -2.2}, "standard_deviation": {"r²SCAN": 6.9, "HSE06": 6.8, "DD-PBE0": 6.8, "HISS": 7.2, "HSE06, relaxed": 6.7}}, "log10 of the rate per second of the lowest hop found at charge +1 (F moves to another place), at 400 °C": {"sites": 14, "mean": {"r²SCAN": 1.4, "HSE06": 1.2, "DD-PBE0": 1.1, "HISS": 0.6, "HSE06, relaxed": 1.3}, "standard_deviation": {"r²SCAN": 5.4, "HSE06": 5.3, "DD-PBE0": 5.3, "HISS": 5.6, "HSE06, relaxed": 5.2}}}